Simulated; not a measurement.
{"material": "P-43m Cu₃TaS₄(110) on R-3c Ga₂O₃(01-12)", "family": "junctions of semiconductors and insulators", "design": {"substrate": "Ga2O3 R-3c", "film": "Cu3TaS4", "fit": 1}, "method": "One abrupt interface between two stoichiometric slabs in vacuum, at 0 K, with the film strained to the substrate. Indices are on the axes of each space group's standard setting. Each crystal was relaxed beforehand in r²SCAN+rVV10 in VASP. The learned potential PET-MAD ranked its faces and endings, and with D3 chose the arrangement, and but for magnetic metals and some other magnets set the film's thinning and inner displacements and each slab's far face, which DFT holds as they are. r²SCAN+rVV10 in our DFT code (PAW, 480 eV, dipole correction) relaxed up to 6 Å on each side of the interface, and the same atoms of each slab alone, for up to three pairs of endings. The values are those of the pair with the highest work of separation less the cost of its two cuts, which is the potential's less what the bare slabs gain in DFT. That pair's bare film is then compared, by its shape, with a table, made once beforehand, of the substrates that this library's calculations relaxed for the same cut of its face. Here the most like of them lies clearly above the lowest in a cell that tiles this one, of those with no more paired anions. So the film is also started from that lowest slab, strained to fit, and relaxed and run in the same way as the search's. It ends 0.07 J/m² lower, so the work of separation, the film's bare levels and the dipole are that film's. The field that carries the film's band edges to the interface in the joined cell is still fitted with the search's own film. Band edges are those of the unstrained bulk crystals in HSE06, plus any spin–orbit shift, lined up by the atoms' potentials in each slab's middle, and followed to the interface along any field there. The spin–orbit shifts of Ga₂O₃ and Cu₃TaS₄ are from r²SCAN in VASP.", "check_against_measurements": {"summary": "The valence offsets were compared with published measurements on 103 pairs, whatever face was measured, and the conduction offsets on 40, many of them derived from measured gaps. They were 0.91 and 0.93 eV off (root mean square). Half of the valence offsets were within 0.38 eV, but 19 missed by over 1 eV, and the worst by 3.9 eV. Sorted afterwards, those with a face that is said to be made neutral by a partly filled plane, or with a warning of a field, did no better than predicting no change, and those with a gap of over 6 eV were about 1.2 eV off. The work and the dipole are unchecked. About a fifth of the library was added after this comparison: most of its magnets, ordered alloys and semimetals, every crystal of over 24 atoms, and those with Pr, Nd or a noble gas.", "properties": {"valence offset": {"bar": "missed, with a mean error in a change of 0.92 eV, against a bar of 0.35 and 1.76 for predicting no change", "least_change_taken_as_resolved": "0.95 eV"}, "conduction offset": {"bar": "missed, with a mean error in a change of 0.70 eV, against a bar of 0.35 and 1.42 for predicting no change", "least_change_taken_as_resolved": "0.95 eV"}}}, "known_limit": "Our DFT code often warns that a k-mesh, which is shifted off Γ, lacks the crystal's symmetry. For 107 bulk crystals with that warning, the HSE06 gaps were within 0.1 eV of VASP's. Its effect on the slabs is untested.", "warnings": ["Nothing tests how far the two crystals would react in time, or whether this interface could be grown. Other faces, endings or oxygen contents can give very different values."], "caution": "Some of these results are doubtful; see the notes after them.", "substrate": {"formula": "Ga2O3", "space_group": "R-3c", "lattice_lengths_A": [4.985, 4.985, 13.421], "face": "(01-12)", "cells_in_the_ending": 1, "outer_planes_before_relaxing": "O₂, Ga₂ at 0.3 Å, O₂ at 1.1 Å, Ga₂ at 1.9 Å", "on_the_relaxed_bare_face": "each element's outermost atom lies at a depth of 0.0 Å for O and 0.4 Å for Ga", "hse06_gap_eV": 4.63, "r2scan_rvv10_gap_without_spin_orbit_coupling_eV": 3.53, "spin_orbit_coupling_included": true, "bare_ionisation_energy_eV": 8.14, "bare_electron_affinity_eV": 3.51}, "film": {"formula": "Cu3TaS4", "space_group": "P-43m", "lattice_lengths_A": [5.448, 5.448, 5.448], "face": "(110)", "cells_in_the_ending": 1, "outer_planes_before_relaxing": "CuS, CuTaS₂ at 1.9 Å (the cut goes through a plane of Cu₂S₂, and leaves it partly filled, with CuS)", "on_the_relaxed_bare_face": "each element's outermost atom lies at a depth of 0.0 Å for S, 1.8 Å for Ta and 1.8 Å for Cu", "note": "The lattice lengths are the unstrained crystal's, and the bare levels the strained film's.", "hse06_gap_eV": 2.85, "r2scan_rvv10_gap_without_spin_orbit_coupling_eV": 2.06, "spin_orbit_coupling_included": true, "bare_ionisation_energy_eV": 7.88, "bare_electron_affinity_eV": 5.03}, "fit": "2 cells of Cu₃TaS₄(110) on 3 of Ga₂O₃(01-12), with [001] along [01-1-1], in 79.6 Å² and 230 atoms; the film is strained by −2.4% and −2.9% in the plane and +2.2% along its normal", "values": {"valence_offset_eV": 2.53, "conduction_offset_eV": 0.74, "work_of_separation_J_per_m2": 0.63, "shortest_distance_across_A": 1.92, "interface_dipole_eV": 2.26, "alignment": "staggered (type II), with the lower conduction edge in Ga₂O₃ and the higher valence edge in Cu₃TaS₄"}, "standard_errors": {}, "definitions": {"valence_offset_eV": "The film's valence edge less the substrate's.", "conduction_offset_eV": "The film's conduction edge less the substrate's.", "work_of_separation_J_per_m2": "The energy to part the interface into two relaxed slabs, with the film still strained.", "shortest_distance_across_A": "The shortest distance between an atom of the substrate and one of the film.", "interface_dipole_eV": "How far joining raises the film's levels against the substrate's, from where a common vacuum level puts them."}, "search": ["the learned potential PET-MAD, with D3's dispersion, relaxed 32 placings, and has a work of separation of 0.71 J/m² for this one, against its own bare slabs", "Ga₂O₃ ends, before relaxing and in one cell of its face, in O₂, Ga₂ at 0.3 Å, O₂ at 1.1 Å, Ga₂ at 1.9 Å", "Cu₃TaS₄ ends, before relaxing and in one cell of its face, in CuS, CuTaS₂ at 1.9 Å (the cut goes through a plane of Cu₂S₂, and leaves it partly filled, with CuS)"], "other_endings": [], "bonding": "shortest distance across 1.92 Å (Cu–O, the film's atom first); contacts within 1.17 times their covalent radii and 0.7 Å of both atoms' shortest: Cu–O 2.5 per nm² at 1.92–2.02 Å, S–Ga 2.5 per nm² at 2.34–2.60 Å", "structure": {"cell_A": [[0.0, 5.32, 0.0], [-14.956, 0.0, 0.0], [0.0, 0.0, 51.2]], "symbols": "O O Ga Ga O O Ga Ga O O O O Ga Ga O O Ga Ga O O O O Ga Ga O O Ga Ga O O O O Ga Ga O O Ga Ga O O O O Ga Ga O O Ga Ga O O O O Ga Ga O O Ga Ga O O O O Ga Ga O O Ga Ga O O O O Ga Ga O O Ga Ga O O O O Ga Ga O O Ga Ga O O O O Ga Ga O O Ga Ga O O O O Ga Ga O O Ga Ga O O O O Ga Ga O O Ga Ga O O O O Ga Ga O O Ga Ga O O O O Ga Ga O O Ga Ga O O O O Ga Ga O O Ga Ga O O Cu S Cu Ta S S S Cu Cu S Cu Ta S S S Cu Cu S Cu Ta S S S Cu Cu S Cu Ta S S S Cu Cu S Cu Ta S S S Cu Cu S Cu Ta S S S Cu Cu S Cu Ta S S S Cu Cu S Cu Ta S S S Cu Cu S Cu Ta S S S Cu Cu S Cu Ta S S S Cu", "substrate_atoms": 150, "positions_from_the_learned_potential_A": [[-9.24, 3.52, 6.61], [-8.21, 0.87, 6.61], [-7.65, 2.64, 7.04], [-4.81, 5.3, 7.04], [-5.94, 1.43, 7.6], [-6.52, 4.09, 7.6], [-5.03, 2.93, 8.41], [-7.43, 0.27, 8.41], [-8.26, 2.19, 8.84], [-9.19, 4.85, 8.84], [-6.71, 0.43, 10.2], [-5.75, 3.09, 10.2], [-4.98, 4.99, 10.57], [-7.48, 2.33, 10.57], [-8.46, 3.79, 11.33], [-8.99, 1.13, 11.33], [-7.48, 5.26, 12.09], [-4.99, 2.6, 12.09], [-5.74, 4.5, 12.43], [-6.72, 1.84, 12.43], [-9.21, 2.76, 13.86], [-8.23, 0.1, 13.86], [-7.48, 2.0, 14.19], [-4.99, 4.66, 14.19], [-5.97, 0.81, 14.96], [-6.5, 3.47, 14.96], [-4.99, 2.28, 15.72], [-7.48, 4.94, 15.72], [-8.23, 1.52, 16.06], [-9.21, 4.18, 16.06], [-6.72, 5.1, 17.49], [-5.74, 2.44, 17.49], [-4.99, 4.33, 17.82], [-7.48, 1.67, 17.82], [-8.46, 3.13, 18.59], [-8.98, 0.48, 18.59], [-7.48, 4.62, 19.35], [-4.99, 1.96, 19.36], [-5.76, 3.85, 19.72], [-6.72, 1.19, 19.75], [-9.21, 2.1, 21.13], [-8.27, 4.71, 21.09], [-7.44, 1.38, 21.53], [-5.01, 4.03, 21.47], [-5.96, 0.17, 22.29], [-6.48, 2.86, 22.36], [-4.87, 1.68, 23.03], [-7.59, 4.35, 22.88], [-8.23, 0.77, 23.3], [-9.14, 3.4, 23.43], [-4.25, 3.52, 6.61], [-3.22, 0.87, 6.61], [-2.67, 2.64, 7.04], [-14.78, 5.3, 7.04], [-0.96, 1.43, 7.6], [-1.53, 4.09, 7.6], [-0.04, 2.93, 8.41], [-2.45, 0.27, 8.41], [-3.27, 2.19, 8.84], [-4.2, 4.85, 8.84], [-1.72, 0.43, 10.2], [-0.77, 3.09, 10.2], [-14.95, 4.99, 10.57], [-2.49, 2.33, 10.57], [-3.47, 3.79, 11.33], [-4.01, 1.13, 11.33], [-2.49, 5.26, 12.09], [-0.0, 2.6, 12.09], [-0.76, 4.5, 12.43], [-1.74, 1.84, 12.43], [-4.23, 2.76, 13.86], [-3.25, 0.1, 13.86], [-2.49, 2.0, 14.19], [-0.0, 4.66, 14.19], [-0.98, 0.81, 14.96], [-1.51, 3.47, 14.96], [-0.0, 2.28, 15.72], [-2.49, 4.94, 15.72], [-3.25, 1.52, 16.06], [-4.23, 4.18, 16.06], [-1.74, 5.1, 17.49], [-0.76, 2.44, 17.49], [-0.0, 4.33, 17.82], [-2.49, 1.67, 17.82], [-3.48, 3.14, 18.59], [-4.01, 0.49, 18.59], [-2.49, 4.61, 19.31], [-0.0, 1.94, 19.31], [-0.76, 3.85, 19.71], [-1.74, 1.19, 19.71], [-4.24, 2.13, 21.13], [-3.27, 4.76, 21.04], [-2.5, 1.36, 21.46], [-14.93, 3.98, 21.45], [-0.95, 0.13, 22.28], [-1.5, 2.79, 22.28], [-14.8, 1.63, 22.83], [-2.52, 4.32, 22.78], [-3.21, 0.76, 23.28], [-4.14, 3.52, 23.34], [-14.22, 3.52, 6.61], [-13.19, 0.87, 6.61], [-12.64, 2.64, 7.04], [-9.79, 5.3, 7.04], [-10.93, 1.43, 7.6], [-11.5, 4.09, 7.6], [-10.01, 2.93, 8.41], [-12.42, 0.27, 8.41], [-13.24, 2.19, 8.84], [-14.17, 4.85, 8.84], [-11.7, 0.43, 10.2], [-10.74, 3.09, 10.2], [-9.97, 4.99, 10.57], [-12.47, 2.33, 10.57], [-13.44, 3.79, 11.33], [-13.98, 1.13, 11.33], [-12.46, 5.26, 12.09], [-9.97, 2.6, 12.09], [-10.73, 4.5, 12.43], [-11.71, 1.84, 12.43], [-14.2, 2.76, 13.86], [-13.22, 0.1, 13.86], [-12.46, 2.0, 14.19], [-9.97, 4.66, 14.19], [-10.95, 0.81, 14.96], [-11.48, 3.47, 14.96], [-9.97, 2.28, 15.72], [-12.46, 4.94, 15.72], [-13.22, 1.52, 16.06], [-14.2, 4.18, 16.06], [-11.71, 5.1, 17.49], [-10.73, 2.44, 17.49], [-9.97, 4.33, 17.82], [-12.46, 1.67, 17.82], [-13.45, 3.14, 18.56], [-13.97, 0.48, 18.57], [-12.46, 4.6, 19.3], [-9.96, 1.95, 19.34], [-10.73, 3.84, 19.69], [-11.68, 1.18, 19.71], [-14.17, 2.07, 21.03], [-13.2, 4.71, 21.03], [-12.42, 1.31, 21.47], [-10.01, 3.97, 21.45], [-10.93, 0.1, 22.32], [-11.45, 2.81, 22.28], [-9.87, 1.59, 22.97], [-12.61, 4.27, 22.87], [-13.23, 0.72, 23.22], [-14.2, 3.39, 23.25], [-9.89, 2.82, 44.11], [-11.7, 1.66, 44.59], [-11.96, 0.4, 42.67], [-12.04, 3.05, 42.74], [-10.09, 4.37, 42.54], [-13.87, 4.41, 42.69], [-12.09, 1.76, 40.82], [-13.93, 3.17, 40.74], [-10.22, 3.05, 40.65], [-0.82, 1.74, 40.63], [-0.82, 0.4, 38.74], [-0.82, 3.05, 38.74], [-13.89, 4.37, 38.74], [-10.18, 4.38, 38.74], [-0.81, 1.74, 36.83], [-10.16, 3.11, 36.77], [-13.9, 3.1, 36.77], [-12.02, 1.74, 36.71], [-12.04, 0.4, 34.8], [-12.03, 3.05, 34.8], [-10.15, 4.37, 34.8], [-13.92, 4.38, 34.8], [-12.02, 1.74, 32.9], [-13.9, 3.11, 32.83], [-10.16, 3.1, 32.83], [-0.81, 1.74, 32.77], [-0.82, 0.4, 30.87], [-0.82, 3.05, 30.86], [-13.89, 4.37, 30.86], [-10.18, 4.38, 30.87], [-0.8, 1.77, 28.95], [-10.19, 3.08, 28.97], [-13.91, 3.22, 28.79], [-12.06, 1.83, 28.79], [-11.91, 0.47, 26.97], [-11.88, 3.13, 26.87], [-10.01, 4.51, 27.16], [-13.76, 4.44, 26.83], [-11.36, 1.75, 25.12], [-9.81, 3.56, 25.2], [-2.41, 2.82, 44.11], [-4.22, 1.66, 44.59], [-4.48, 0.4, 42.67], [-4.56, 3.05, 42.74], [-2.61, 4.37, 42.54], [-6.39, 4.41, 42.69], [-4.62, 1.76, 40.82], [-6.45, 3.17, 40.74], [-2.75, 3.05, 40.65], [-8.3, 1.74, 40.63], [-8.3, 0.4, 38.74], [-8.29, 3.05, 38.74], [-6.41, 4.37, 38.74], [-2.7, 4.38, 38.74], [-8.28, 1.74, 36.83], [-2.68, 3.11, 36.77], [-6.42, 3.1, 36.77], [-4.54, 1.74, 36.71], [-4.56, 0.4, 34.8], [-4.56, 3.05, 34.8], [-2.67, 4.37, 34.8], [-6.44, 4.38, 34.8], [-4.55, 1.74, 32.9], [-6.42, 3.11, 32.83], [-2.68, 3.1, 32.83], [-8.28, 1.74, 32.77], [-8.3, 0.4, 30.87], [-8.29, 3.05, 30.86], [-6.41, 4.37, 30.86], [-2.7, 4.38, 30.87], [-8.31, 1.7, 29.0], [-2.71, 3.08, 28.83], [-6.34, 2.96, 29.05], [-4.51, 1.66, 28.86], [-4.74, 0.14, 27.24], [-4.78, 2.82, 26.84], [-2.87, 4.14, 26.71], [-6.58, 4.15, 27.17], [-5.57, 1.29, 25.26], [-4.16, 4.79, 24.88]], "relaxed_positions_A": [[-9.24, 3.52, 6.61], [-8.21, 0.87, 6.61], [-7.65, 2.64, 7.04], [-4.81, 5.3, 7.04], [-5.94, 1.43, 7.6], [-6.52, 4.09, 7.6], [-5.03, 2.93, 8.41], [-7.43, 0.27, 8.41], [-8.26, 2.19, 8.84], [-9.19, 4.85, 8.84], [-6.71, 0.43, 10.2], [-5.75, 3.09, 10.2], [-4.98, 4.99, 10.57], [-7.48, 2.33, 10.57], [-8.46, 3.79, 11.33], [-8.99, 1.13, 11.33], [-7.48, 5.26, 12.09], [-4.99, 2.6, 12.09], [-5.74, 4.5, 12.43], [-6.72, 1.84, 12.43], [-9.21, 2.76, 13.86], [-8.23, 0.1, 13.86], [-7.48, 2.0, 14.19], [-4.99, 4.66, 14.19], [-5.97, 0.81, 14.96], [-6.5, 3.47, 14.96], [-4.99, 2.28, 15.72], [-7.48, 4.94, 15.72], [-8.23, 1.52, 16.06], [-9.21, 4.18, 16.06], [-6.72, 5.1, 17.49], [-5.74, 2.44, 17.49], [-4.99, 4.33, 17.82], [-7.48, 1.67, 17.82], [-8.46, 3.14, 18.58], [-8.99, 0.48, 18.58], [-7.48, 4.62, 19.35], [-4.99, 1.96, 19.36], [-5.75, 3.86, 19.71], [-6.73, 1.2, 19.73], [-9.21, 2.1, 21.11], [-8.27, 4.72, 21.07], [-7.45, 1.4, 21.52], [-5.01, 4.04, 21.48], [-5.96, 0.19, 22.27], [-6.48, 2.88, 22.33], [-4.87, 1.7, 23.05], [-7.58, 4.37, 22.86], [-8.23, 0.79, 23.27], [-9.14, 3.43, 23.39], [-4.25, 3.52, 6.61], [-3.22, 0.87, 6.61], [-2.67, 2.64, 7.04], [-14.78, 5.3, 7.04], [-0.96, 1.43, 7.6], [-1.53, 4.09, 7.6], [-0.04, 2.93, 8.41], [-2.45, 0.27, 8.41], [-3.27, 2.19, 8.84], [-4.2, 4.85, 8.84], [-1.72, 0.43, 10.2], [-0.77, 3.09, 10.2], [-14.95, 4.99, 10.57], [-2.49, 2.33, 10.57], [-3.47, 3.79, 11.33], [-4.01, 1.13, 11.33], [-2.49, 5.26, 12.09], [0.0, 2.6, 12.09], [-0.76, 4.5, 12.43], [-1.74, 1.84, 12.43], [-4.23, 2.76, 13.86], [-3.25, 0.1, 13.86], [-2.49, 2.0, 14.19], [0.0, 4.66, 14.19], [-0.98, 0.81, 14.96], [-1.51, 3.47, 14.96], [0.0, 2.28, 15.72], [-2.49, 4.94, 15.72], [-3.25, 1.52, 16.06], [-4.23, 4.18, 16.06], [-1.74, 5.1, 17.49], [-0.76, 2.44, 17.49], [0.0, 4.33, 17.82], [-2.49, 1.67, 17.82], [-3.48, 3.14, 18.58], [-4.01, 0.49, 18.58], [-2.49, 4.61, 19.32], [-0.0, 1.94, 19.31], [-0.76, 3.85, 19.7], [-1.74, 1.2, 19.7], [-4.24, 2.13, 21.12], [-3.27, 4.76, 21.03], [-2.51, 1.38, 21.47], [-14.94, 3.99, 21.45], [-0.95, 0.15, 22.26], [-1.51, 2.81, 22.26], [-14.81, 1.64, 22.83], [-2.53, 4.35, 22.78], [-3.21, 0.79, 23.26], [-4.15, 3.55, 23.33], [-14.22, 3.52, 6.61], [-13.19, 0.87, 6.61], [-12.64, 2.64, 7.04], [-9.79, 5.3, 7.04], [-10.93, 1.43, 7.6], [-11.5, 4.09, 7.6], [-10.01, 2.93, 8.41], [-12.42, 0.27, 8.41], [-13.24, 2.19, 8.84], [-14.17, 4.85, 8.84], [-11.7, 0.43, 10.2], [-10.74, 3.09, 10.2], [-9.97, 4.99, 10.57], [-12.47, 2.33, 10.57], [-13.44, 3.79, 11.33], [-13.98, 1.13, 11.33], [-12.46, 5.26, 12.09], [-9.97, 2.6, 12.09], [-10.73, 4.5, 12.43], [-11.71, 1.84, 12.43], [-14.2, 2.76, 13.86], [-13.22, 0.1, 13.86], [-12.46, 2.0, 14.19], [-9.97, 4.66, 14.19], [-10.95, 0.81, 14.96], [-11.48, 3.47, 14.96], [-9.97, 2.28, 15.72], [-12.46, 4.94, 15.72], [-13.22, 1.52, 16.06], [-14.2, 4.18, 16.06], [-11.71, 5.1, 17.49], [-10.73, 2.44, 17.49], [-9.97, 4.33, 17.82], [-12.46, 1.67, 17.82], [-13.45, 3.14, 18.55], [-13.97, 0.48, 18.56], [-12.46, 4.6, 19.3], [-9.96, 1.95, 19.35], [-10.73, 3.84, 19.68], [-11.69, 1.18, 19.7], [-14.17, 2.07, 21.02], [-13.21, 4.71, 21.02], [-12.42, 1.32, 21.47], [-10.0, 3.97, 21.46], [-10.94, 0.11, 22.3], [-11.46, 2.81, 22.26], [-9.89, 1.6, 22.99], [-12.6, 4.28, 22.86], [-13.24, 0.73, 23.2], [-14.2, 3.4, 23.23], [-9.85, 2.77, 44.14], [-11.66, 1.61, 44.62], [-11.92, 0.34, 42.7], [-12.0, 3.0, 42.77], [-10.05, 4.31, 42.57], [-13.83, 4.36, 42.73], [-12.06, 1.71, 40.86], [-13.89, 3.12, 40.78], [-10.18, 3.0, 40.69], [-0.78, 1.68, 40.67], [-0.78, 0.34, 38.77], [-0.78, 2.99, 38.77], [-13.85, 4.31, 38.77], [-10.14, 4.32, 38.77], [-0.77, 1.68, 36.87], [-10.12, 3.05, 36.8], [-13.86, 3.05, 36.8], [-11.98, 1.69, 36.74], [-12.0, 0.34, 34.84], [-12.0, 2.99, 34.83], [-10.11, 4.31, 34.83], [-13.88, 4.32, 34.84], [-11.98, 1.68, 32.93], [-13.86, 3.05, 32.87], [-10.12, 3.05, 32.87], [-0.77, 1.69, 32.8], [-0.78, 0.34, 30.9], [-0.78, 2.99, 30.9], [-13.85, 4.31, 30.9], [-10.14, 4.32, 30.9], [-0.76, 1.71, 28.97], [-10.12, 3.04, 28.97], [-13.86, 3.15, 28.83], [-12.0, 1.78, 28.82], [-11.87, 0.42, 27.0], [-11.85, 3.08, 26.91], [-9.97, 4.46, 27.15], [-13.73, 4.38, 26.86], [-11.38, 1.73, 25.12], [-9.8, 3.51, 25.18], [-2.37, 2.77, 44.14], [-4.18, 1.61, 44.62], [-4.44, 0.34, 42.7], [-4.52, 3.0, 42.77], [-2.57, 4.31, 42.57], [-6.35, 4.36, 42.73], [-4.58, 1.71, 40.86], [-6.41, 3.12, 40.78], [-2.71, 3.0, 40.69], [-8.26, 1.68, 40.67], [-8.26, 0.34, 38.77], [-8.26, 2.99, 38.77], [-6.37, 4.31, 38.77], [-2.66, 4.32, 38.77], [-8.25, 1.68, 36.87], [-2.64, 3.05, 36.8], [-6.38, 3.05, 36.8], [-4.51, 1.69, 36.74], [-4.52, 0.34, 34.84], [-4.52, 2.99, 34.83], [-2.63, 4.31, 34.83], [-6.4, 4.32, 34.84], [-4.51, 1.68, 32.93], [-6.38, 3.05, 32.87], [-2.64, 3.05, 32.87], [-8.25, 1.69, 32.8], [-8.26, 0.34, 30.9], [-8.26, 2.99, 30.9], [-6.37, 4.31, 30.9], [-2.66, 4.32, 30.9], [-8.26, 1.64, 29.03], [-2.68, 3.02, 28.85], [-6.29, 2.9, 29.08], [-4.46, 1.6, 28.88], [-4.6, 0.06, 27.29], [-4.76, 2.75, 26.85], [-2.81, 4.03, 26.7], [-6.51, 4.14, 27.23], [-5.58, 1.27, 25.23], [-4.18, 4.77, 24.94]], "largest_force_eV_per_A": 0.071}, "notes_on_the_results": {"warnings": ["Alone, the slab of Cu₃TaS₄ has states deep in its gap, as a face that isn't fully reconstructed does. Its bare levels, the dipole and the work may therefore be far from a real surface's, and so may the line-up where the crystals hardly bond.", "The joined cell has rearranged, moving an atom of Cu in Cu₃TaS₄ by 2.3 Å, and another search could end elsewhere.", "Alone, the slab of Cu₃TaS₄ has rearranged, moving an atom of Cu by 3.7 Å. Its bare levels are that slab's, and the work is measured against it.", "The joined cell is the search's own, and wasn't started again from the lower bare film, so it may not be the lowest. A lower one would have a higher work, and could have another line-up and dipole.", "The comparison with measurements had each search's own bare slabs and joined cell, so it doesn't test a work that is found this way."]}, "run_times": ["structure search with the learned potential PET-MAD and D3 (230 atoms): 624 s on 16 vCPUs (AMD EPYC).", "r²SCAN+rVV10 potentials and edges of a bulk crystal in our DFT code, 2 runs (8 to 10 atoms): 5 to 9 s each on 16 vCPUs (AMD EPYC).", "HSE06 band edges of a bulk crystal in our DFT code, 2 runs (8 to 10 atoms): 7 to 15 s each on 16 vCPUs (AMD EPYC).", "r²SCAN+rVV10 relaxation of a slab in our DFT code, 3 runs (80 to 230 atoms): 132 to 2,150 s each on 16 vCPUs (AMD EPYC, Intel Xeon).", "r²SCAN+rVV10 single point of a slab in our DFT code, 3 runs (80 to 230 atoms): 58 to 500 s each on 16 vCPUs (AMD EPYC).", "r²SCAN+rVV10 relaxation of the film that starts from the table's slab in our DFT code (80 atoms): 172 s on 16 vCPUs (Intel Xeon).", "r²SCAN+rVV10 single point of the film that starts from the table's slab in our DFT code (80 atoms): 150 s on 16 vCPUs (Intel Xeon).", "HSE06 band edges of Ga₂O₃, at listed points and over the zone, in our DFT code (10 atoms): 16 s on 16 vCPUs (Intel Xeon).", "HSE06 band edges of Cu₃TaS₄, at listed points and over the zone, in our DFT code (8 atoms): 20 s on 16 vCPUs (AMD EPYC)."]}